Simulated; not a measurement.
{"material": "Fm-3m PbSe(100) on Fm-3m RbCl(100)", "family": "junctions of semiconductors and insulators", "design": {"substrate": "RbCl", "film": "PbSe", "fit": 1}, "method": "One abrupt interface between two stoichiometric slabs in vacuum, at 0 K, with the film strained to the substrate. Indices are on the axes of each space group's standard setting. Each crystal was relaxed beforehand in r²SCAN+rVV10 in VASP. The learned potential PET-MAD ranked its faces and endings, and with D3 chose the arrangement, and but for magnetic metals and some other magnets set the film's thinning and inner displacements and each slab's far face, which DFT holds as they are. r²SCAN+rVV10 in our DFT code (PAW, 480 eV, dipole correction) relaxed up to 6 Å on each side of the interface, and the same atoms of each slab alone, for up to three pairs of endings. The values are those of the pair with the highest work of separation less the cost of its two cuts, which is the potential's less what the bare slabs gain in DFT. Band edges are those of the unstrained bulk crystals in HSE06, plus any spin–orbit shift, lined up by the atoms' potentials in each slab's middle, and followed to the interface along any field there. The spin–orbit shifts of PbSe are HSE06's own, on that build. They're how far the whole zone's edges move, against the mean potential, when the coupling is turned on. The spin–orbit shifts of RbCl are from r²SCAN in VASP.", "check_against_measurements": {"summary": "The valence offsets were compared with published measurements on 103 pairs, whatever face was measured, and the conduction offsets on 40, many of them derived from measured gaps. They were 0.91 and 0.93 eV off (root mean square). Half of the valence offsets were within 0.38 eV, but 19 missed by over 1 eV, and the worst by 3.9 eV. Sorted afterwards, those with a face that is said to be made neutral by a partly filled plane, or with a warning of a field, did no better than predicting no change, and those with a gap of over 6 eV were about 1.2 eV off. The work and the dipole are unchecked. About a fifth of the library was added after this comparison: most of its magnets, ordered alloys and semimetals, every crystal of over 24 atoms, and those with Pr, Nd or a noble gas.", "properties": {"valence offset": {"bar": "missed, with a mean error in a change of 0.92 eV, against a bar of 0.35 and 1.76 for predicting no change", "least_change_taken_as_resolved": "0.95 eV"}, "conduction offset": {"bar": "missed, with a mean error in a change of 0.70 eV, against a bar of 0.35 and 1.42 for predicting no change", "least_change_taken_as_resolved": "0.95 eV"}}}, "known_limit": "Our DFT code often warns that a k-mesh, which is shifted off Γ, lacks the crystal's symmetry. For 107 bulk crystals with that warning, the HSE06 gaps were within 0.1 eV of VASP's. Its effect on the slabs is untested.", "warnings": ["Nothing tests how far the two crystals would react in time, or whether this interface could be grown. Other faces, endings or oxygen contents can give very different values."], "caution": "Some of these results are doubtful; see the notes after them.", "substrate": {"formula": "RbCl", "space_group": "Fm-3m", "lattice_lengths_A": [6.553, 6.553, 6.553], "face": "(100)", "cells_in_the_ending": 1, "outer_planes_before_relaxing": "RbCl, RbCl at 3.3 Å", "on_the_relaxed_bare_face": "each element's outermost atom lies at a depth of 0.0 Å for Rb and 0.0 Å for Cl", "hse06_gap_eV": 6.29, "r2scan_rvv10_gap_without_spin_orbit_coupling_eV": 5.52, "spin_orbit_coupling_included": true, "bare_ionisation_energy_eV": 6.92, "bare_electron_affinity_eV": 0.63}, "film": {"formula": "PbSe", "space_group": "Fm-3m", "lattice_lengths_A": [6.145, 6.145, 6.145], "face": "(100)", "cells_in_the_ending": 1, "outer_planes_before_relaxing": "PbSe, PbSe at 3.1 Å", "on_the_relaxed_bare_face": "each element's outermost atom lies at a depth of 0.0 Å for Se and 0.1 Å for Pb", "note": "The lattice lengths are the unstrained crystal's, and the bare levels the strained film's.", "hse06_gap_eV": 0.15, "r2scan_rvv10_gap_without_spin_orbit_coupling_eV": 0.57, "spin_orbit_coupling_included": true, "bare_ionisation_energy_eV": 4.35, "bare_electron_affinity_eV": 4.2}, "fit": "5 cells of PbSe(100) on 4 of RbCl(100), with [031] along [011], in 85.9 Å² and 128 atoms; the film is strained by −4.6% and −4.6% in the plane and +1.1% along its normal", "values": {"valence_offset_eV": 3.04, "conduction_offset_eV": -3.1, "work_of_separation_J_per_m2": 0.27, "shortest_distance_across_A": 3.18, "interface_dipole_eV": 0.46, "alignment": "straddling (type I), with the lower conduction edge in PbSe and the higher valence edge in PbSe"}, "standard_errors": {}, "definitions": {"valence_offset_eV": "The film's valence edge less the substrate's.", "conduction_offset_eV": "The film's conduction edge less the substrate's.", "work_of_separation_J_per_m2": "The energy to part the interface into two relaxed slabs, with the film still strained.", "shortest_distance_across_A": "The shortest distance between an atom of the substrate and one of the film.", "interface_dipole_eV": "How far joining raises the film's levels against the substrate's, from where a common vacuum level puts them."}, "search": ["the learned potential PET-MAD, with D3's dispersion, relaxed 32 placings, and has a work of separation of 0.27 J/m² for this one", "RbCl ends, before relaxing and in one cell of its face, in RbCl, RbCl at 3.3 Å", "PbSe ends, before relaxing and in one cell of its face, in PbSe, PbSe at 3.1 Å"], "other_endings": [], "bonding": "shortest distance across 3.18 Å (Pb–Cl, the film's atom first); contacts within 1.17 times their covalent radii and 0.7 Å of both atoms' shortest: Se–Rb 4.7 per nm² at 3.58–3.91 Å, Pb–Rb 4.7 per nm² at 3.75–4.00 Å", "structure": {"cell_A": [[9.268, 0.0, 0.0], [0.0, 9.268, 0.0], [0.0, 0.0, 56.0]], "symbols": "Rb Cl Rb Cl Rb Cl Rb Cl Rb Cl Rb Cl Rb Cl Rb Cl Rb Cl Rb Cl Rb Cl Rb Cl Rb Cl Rb Cl Rb Cl Rb Cl Rb Cl Rb Cl Rb Cl Rb Cl Rb Cl Rb Cl Rb Cl Rb Cl Pb Se Pb Se Pb Se Pb Se Pb Se Pb Se Pb Se Pb Se Pb Se Pb Se Pb Se Pb Se Pb Se Pb Se Pb Se Pb Se Pb Se Pb Se Pb Se Pb Se Pb Se Pb Se Pb Se Pb Se Pb Se Pb Se Pb Se Pb Se Pb Se Pb Se Pb Se Pb Se Pb Se Pb Se Pb Se Pb Se Pb Se Pb Se Pb Se Pb Se", "substrate_atoms": 48, "positions_from_the_learned_potential_A": [[2.31, 2.32, 7.27], [9.26, 0.0, 7.27], [0.01, 0.01, 10.53], [2.32, 2.32, 10.52], [2.32, 2.32, 13.81], [0.0, 0.0, 13.81], [0.0, 0.0, 17.09], [2.32, 2.32, 17.09], [2.34, 2.32, 20.36], [0.02, 0.02, 20.41], [0.03, 9.23, 23.64], [2.36, 2.25, 23.77], [2.31, 6.95, 7.27], [9.26, 4.64, 7.27], [0.01, 4.64, 10.53], [2.32, 6.96, 10.52], [2.32, 6.95, 13.81], [0.0, 4.63, 13.81], [0.0, 4.63, 17.09], [2.32, 6.95, 17.09], [2.32, 6.95, 20.35], [0.01, 4.61, 20.4], [9.24, 4.61, 23.64], [2.32, 6.89, 23.61], [6.95, 2.32, 7.27], [4.63, 0.0, 7.27], [4.64, 0.01, 10.53], [6.95, 2.32, 10.52], [6.95, 2.32, 13.81], [4.63, 0.0, 13.81], [4.63, 0.0, 17.09], [6.95, 2.32, 17.09], [6.95, 2.32, 20.36], [4.64, 0.01, 20.38], [4.67, 9.24, 23.6], [6.92, 2.36, 23.71], [6.95, 6.95, 7.27], [4.63, 4.64, 7.27], [4.64, 4.64, 10.53], [6.95, 6.96, 10.52], [6.95, 6.95, 13.81], [4.63, 4.63, 13.81], [4.63, 4.63, 17.09], [6.95, 6.95, 17.09], [6.97, 6.95, 20.31], [4.64, 4.63, 20.38], [4.62, 4.68, 23.61], [6.94, 6.98, 23.5], [1.74, 8.21, 48.73], [2.66, 1.73, 48.7], [2.67, 1.72, 45.76], [1.74, 8.21, 45.78], [1.74, 8.21, 42.56], [2.66, 1.72, 42.56], [2.66, 1.72, 39.46], [1.74, 8.21, 39.46], [1.74, 8.21, 36.35], [2.66, 1.72, 36.35], [2.66, 1.72, 33.24], [1.74, 8.21, 33.24], [1.75, 8.26, 30.07], [2.66, 1.74, 30.03], [2.64, 1.78, 26.83], [1.74, 8.26, 27.13], [3.59, 4.5, 48.73], [4.52, 7.29, 48.7], [4.52, 7.28, 45.76], [3.59, 4.5, 45.78], [3.59, 4.5, 42.56], [4.52, 7.28, 42.56], [4.52, 7.28, 39.46], [3.59, 4.5, 39.46], [3.59, 4.5, 36.35], [4.52, 7.28, 36.35], [4.52, 7.28, 33.24], [3.59, 4.5, 33.24], [3.63, 4.48, 30.08], [4.51, 7.28, 29.94], [4.51, 7.24, 27.0], [3.62, 4.5, 27.1], [7.3, 6.36, 48.73], [8.23, 9.14, 48.7], [8.23, 9.13, 45.76], [7.3, 6.35, 45.78], [7.3, 6.36, 42.56], [8.22, 9.14, 42.56], [8.22, 9.14, 39.46], [7.3, 6.36, 39.46], [7.3, 6.36, 36.35], [8.22, 9.14, 36.35], [8.22, 9.14, 33.24], [7.3, 6.36, 33.24], [7.28, 6.31, 30.07], [8.21, 9.13, 30.07], [8.16, 9.1, 27.19], [7.31, 6.31, 27.17], [9.15, 2.65, 48.73], [0.81, 5.43, 48.7], [0.81, 5.43, 45.76], [9.15, 2.65, 45.78], [9.15, 2.65, 42.56], [0.81, 5.43, 42.56], [0.81, 5.43, 39.46], [9.15, 2.65, 39.46], [9.15, 2.65, 36.35], [0.81, 5.43, 36.35], [0.81, 5.43, 33.24], [9.15, 2.65, 33.24], [9.16, 2.65, 30.06], [0.83, 5.44, 30.07], [0.86, 5.49, 27.19], [9.17, 2.65, 27.08], [5.44, 0.8, 48.73], [6.37, 3.58, 48.7], [6.37, 3.57, 45.76], [5.45, 0.79, 45.78], [5.44, 0.8, 42.56], [6.37, 3.58, 42.56], [6.37, 3.58, 39.46], [5.44, 0.8, 39.46], [5.44, 0.8, 36.35], [6.37, 3.58, 36.35], [6.37, 3.58, 33.24], [5.44, 0.8, 33.24], [5.4, 0.8, 30.08], [6.39, 3.55, 29.95], [6.43, 3.48, 26.88], [5.41, 0.77, 27.1]], "relaxed_positions_A": [[2.31, 2.32, 7.27], [9.26, 0.0, 7.27], [0.01, 0.01, 10.53], [2.32, 2.32, 10.52], [2.32, 2.32, 13.81], [0.0, 0.0, 13.81], [0.0, 0.0, 17.09], [2.32, 2.32, 17.09], [2.33, 2.32, 20.4], [0.02, 0.02, 20.38], [0.04, 9.24, 23.66], [2.36, 2.26, 23.76], [2.31, 6.95, 7.27], [9.26, 4.64, 7.27], [0.01, 4.64, 10.53], [2.32, 6.96, 10.52], [2.32, 6.95, 13.81], [0.0, 4.63, 13.81], [0.0, 4.63, 17.09], [2.32, 6.95, 17.09], [2.32, 6.95, 20.36], [0.01, 4.61, 20.38], [9.23, 4.62, 23.66], [2.32, 6.9, 23.57], [6.95, 2.32, 7.27], [4.63, 0.0, 7.27], [4.64, 0.01, 10.53], [6.95, 2.32, 10.52], [6.95, 2.32, 13.81], [4.63, 0.0, 13.81], [4.63, 0.0, 17.09], [6.95, 2.32, 17.09], [6.95, 2.32, 20.39], [4.64, 0.01, 20.35], [4.67, 9.24, 23.62], [6.91, 2.37, 23.68], [6.95, 6.95, 7.27], [4.63, 4.64, 7.27], [4.64, 4.64, 10.53], [6.95, 6.96, 10.52], [6.95, 6.95, 13.81], [4.63, 4.63, 13.81], [4.63, 4.63, 17.09], [6.95, 6.95, 17.09], [6.96, 6.95, 20.32], [4.63, 4.62, 20.35], [4.62, 4.68, 23.61], [6.95, 6.99, 23.48], [1.74, 8.21, 48.7], [2.67, 1.72, 48.66], [2.67, 1.71, 45.73], [1.75, 8.2, 45.75], [1.74, 8.21, 42.53], [2.67, 1.72, 42.53], [2.67, 1.72, 39.42], [1.74, 8.21, 39.42], [1.74, 8.21, 36.31], [2.67, 1.72, 36.31], [2.67, 1.72, 33.2], [1.74, 8.21, 33.2], [1.75, 8.25, 30.04], [2.66, 1.73, 30.04], [2.64, 1.76, 26.88], [1.73, 8.25, 27.05], [3.59, 4.5, 48.7], [4.52, 7.28, 48.66], [4.52, 7.27, 45.73], [3.6, 4.5, 45.75], [3.59, 4.5, 42.53], [4.52, 7.28, 42.53], [4.52, 7.28, 39.42], [3.59, 4.5, 39.42], [3.59, 4.5, 36.31], [4.52, 7.28, 36.31], [4.52, 7.28, 33.2], [3.59, 4.5, 33.2], [3.62, 4.47, 30.05], [4.51, 7.27, 30.01], [4.51, 7.25, 27.08], [3.61, 4.49, 27.04], [7.3, 6.35, 48.7], [8.23, 9.13, 48.66], [8.23, 9.13, 45.73], [7.31, 6.35, 45.75], [7.3, 6.35, 42.53], [8.23, 9.13, 42.53], [8.23, 9.13, 39.42], [7.3, 6.35, 39.42], [7.3, 6.35, 36.31], [8.23, 9.13, 36.31], [8.23, 9.13, 33.2], [7.3, 6.35, 33.2], [7.29, 6.32, 30.05], [8.21, 9.13, 30.12], [8.18, 9.11, 27.23], [7.31, 6.32, 27.09], [9.15, 2.64, 48.7], [0.82, 5.43, 48.66], [0.82, 5.42, 45.73], [9.16, 2.64, 45.75], [9.15, 2.65, 42.53], [0.81, 5.43, 42.53], [0.81, 5.43, 39.42], [9.15, 2.65, 39.42], [9.15, 2.65, 36.31], [0.81, 5.43, 36.31], [0.81, 5.43, 33.2], [9.15, 2.65, 33.2], [9.17, 2.65, 30.03], [0.83, 5.44, 30.1], [0.86, 5.48, 27.2], [9.17, 2.65, 27.02], [5.45, 0.79, 48.7], [6.38, 3.57, 48.66], [6.38, 3.57, 45.73], [5.45, 0.79, 45.75], [5.45, 0.79, 42.53], [6.37, 3.57, 42.53], [6.37, 3.57, 39.42], [5.45, 0.79, 39.42], [5.45, 0.79, 36.31], [6.37, 3.57, 36.31], [6.37, 3.57, 33.2], [5.45, 0.79, 33.2], [5.41, 0.8, 30.05], [6.38, 3.55, 30.0], [6.42, 3.5, 26.97], [5.42, 0.77, 27.05]], "largest_force_eV_per_A": 0.052}, "notes_on_the_results": {"warnings": ["In the slab of PbSe, the elements' potentials have shifted from the bulk's by amounts that differ by 0.30 eV, and their mean places its edges.", "Spin–orbit coupling may close or invert PbSe's gap, so its edges may be out by a few tenths of an eV.", "The comparison with measurements had no search of the whole zone, and took every spin–orbit shift from r²SCAN, so it doesn't test how the edges of PbSe are found here."]}, "run_times": ["structure search with the learned potential PET-MAD and D3 (128 atoms): 95 s on 16 vCPUs (Intel Xeon).", "r²SCAN+rVV10 potentials and edges of a bulk crystal in our DFT code, 2 runs (2 atoms): 4 s each on 16 vCPUs (AMD EPYC).", "HSE06 band edges of a bulk crystal in our DFT code, 2 runs (2 atoms): 5 to 6 s each on 16 vCPUs (AMD EPYC).", "r²SCAN+rVV10 relaxation of a slab in our DFT code, 3 runs (48 to 128 atoms): 28 to 264 s each on 16 vCPUs (AMD EPYC, Intel Xeon).", "r²SCAN+rVV10 single point of a slab in our DFT code, 3 runs (48 to 128 atoms): 15 to 107 s each on 16 vCPUs (AMD EPYC).", "HSE06 band edges of RbCl, at listed points and over the zone, in our DFT code (2 atoms): 8 s on 16 vCPUs (AMD EPYC).", "HSE06 band edges of PbSe, at listed points and over the zone, in our DFT code (2 atoms): 9 s on 16 vCPUs (Intel Xeon).", "HSE06 band edges of PbSe over the zone, without and with spin–orbit coupling, each started from r²SCAN, in our DFT code (2 atoms): 41 s on 16 vCPUs (Intel Xeon)."]}